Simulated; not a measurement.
{"property": "nucleation of a metal on a surface: a small cluster, flat against heaped", "metal": "Pd", "atoms": 4, "substrate": "Al(111)", "series": ["Pd clusters on Al(111), by the number of atoms", "Clusters of 4 atoms on Al(111), by the metal", "Clusters of 4 Pd atoms, by the substrate"], "slab": "The slab was cut from the bulk crystal, and its lowest 32 atoms are held. Its cell has 64 atoms.", "method": "Plane-wave PAW DFT, with a dipole correction, a 3×3 k-mesh and 0.15 eV of Gaussian smearing, from which the energies are extrapolated to none. r²SCAN+rVV10 (cutoff 450 eV) chose the structures. RPBE (420 eV) and PBEsol (420 eV) relaxed those again wherever they give a value, with no wider search. Each of these has its own lattice constant. In the DFT code each final energy had a search for lower electronic states with collinear spins, which doesn't try every magnetic order. There is no spin–orbit, zero-point or thermal term, and no vibrations were calculated. The free atom is in each method's lowest state, which needn't be the real atom's.", "search": "The learned potentials PET-MAD-S v1.6.0 and PET-OMat-S v1.0.0 (with D3) relaxed 200 random, grown and altered starts, and any that split or came within 4.3 Å of its periodic image was dropped. r²SCAN+rVV10 at 450 eV on a 2×2 k-mesh shifted off Γ began to relax 18 of their low structures, and went on with 9, of which 5 had the full settings. A potential also chose some of the relaxations' steps, but every structure here ends on DFT's own forces (at most 0.06 eV/Å, or 0.08 in the other relaxed methods).", "definitions": "A cluster is heaped if an atom sits on top of others, or stands over 1.2 Å above one and clearly further from the slab, so an upright one counts. Any other is called flat, and can be tilted, puckered or even three-dimensional. Either may be a saddle. One under which a bond of the slab has parted counts apart, as reacted. Reactions, alloying and defects weren't searched for. But for their difference, the energies are of the lower of flat and heaped, and a positive binding is a gain.", "known_errors": "This method missed our own marks against measurements. In r²SCAN+rVV10, dimers' binding on metals had a median error of 47% (0.09 eV; always guessing the measured median gives 34%), too strong in 6 of 14, with the right sign in 10 of 11 changes over 0.1 eV. Lone atoms' binding, nearly all on metals, had a median error of 26% (0.53 eV; always guessing the measured median gives 15%), too strong in 21 of 26, with the right sign in 48 of 62 changes over 0.1 eV. Whether the flat cluster of six is the lower gave the observed wetting in 50 of 59 pairs, and wrongly said 'wets' in 9 and 'does not wet' in 0, while guessing that metals alone are wetted gets 50. No nitride, silica or passivated face was among these. A search of twice the effort from another seed, on 25 random pairs of this sort, ended over 0.1 eV lower for 8 of 129 structures and as much higher for 1 (by at most 1.2 eV, or 11% of that one's binding against free atoms). It found 6 forms that the first hadn't, and missed 3. With a denser mesh (and a metal one layer thicker) or a wider sheet, the binding per atom of 12 clusters of four against free atoms moved by at most 0.09 eV (2%). Heaped less flat moved by at most 0.11 eV (10% of its mean size), but for one case whose new search missed the lowest heap, by 2.0 eV.", "doubts": ["Bulk Pd is magnetic in r²SCAN+rVV10 and RPBE, which the real metal isn't.", "Some of these results are doubtful; see the notes after them."], "energies_eV": {"heaped less flat, for the whole cluster (positive if flat is lower)": {"r²SCAN+rVV10": 1.81, "RPBE": 1.63, "PBEsol": 1.81}, "binding per atom, against lone adatoms": {"r²SCAN+rVV10": 0.19, "RPBE": 0.08, "PBEsol": 0.2}, "binding of the last atom, against a lone adatom": {"r²SCAN+rVV10": 0.29, "RPBE": 0.1, "PBEsol": 0.29}, "energy per atom over the bulk metal": {"r²SCAN+rVV10": -0.34, "RPBE": -0.69, "PBEsol": -0.43}, "binding per atom, against free atoms": {"r²SCAN+rVV10": 4.78, "RPBE": 3.79, "PBEsol": 4.87}, "binding against two clusters, of 2 and 2 atoms": {"r²SCAN+rVV10": 0.41, "RPBE": 0.16, "PBEsol": 0.43}}, "agreement_on_the_sign": {"heaped less flat, for the whole cluster (positive if flat is lower)": "all 3 methods agree", "binding per atom, against lone adatoms": "all 3 methods agree"}, "reacted_over_the_lowest_intact_in_r²SCAN+rVV10_eV": -0.66, "structures_in_r²SCAN+rVV10": {"surface_cell_ang": [[11.28, 0.0], [5.64, 9.77]], "flat": {"shape": "planar", "raised_atoms": 0, "distances_between_neighbours_ang": [2.84, 2.84, 2.85, 2.85, 2.85], "each_atom's_nearest_in_the_slab_ang": ["Al 2.41, Al 2.43, Al 2.45", "Al 2.39, Al 2.39, Al 2.45", "Al 2.41, Al 2.43, Al 2.44", "Al 2.40, Al 2.40, Al 2.41"], "heights_over_the_clean_slab's_highest_atom_but_H_ang": [1.72, 1.69, 1.73, 1.71], "largest_move_of_a_slab_atom_but_H_ang": 0.13, "atoms'_Hirshfeld_moments_muB": [0.0, 0.0, 0.0, 0.0], "moment_of_the_cell_muB": 0.0, "work_function_eV": 4.15, "binding_within_the_cluster_lifted_off_and_frozen_eV": 5.4, "binding_of_that_frozen_cluster_to_the_slab_eV": 13.72, "distance_to_its_periodic_image_ang": 7.4, "atoms_from_its_middle_ang": ["Pd 0.71 1.23 0.01", "Pd -2.14 1.23 -0.02", "Pd -0.71 -1.24 0.01", "Pd 2.13 -1.23 0.00"], "nearest_slab_atoms_ang": ["Al -3.57 0.31 -1.70", "Al -2.05 2.94 -1.70", "Al 0.74 -2.19 -1.71", "Al 2.27 0.46 -1.71", "Al 0.80 2.94 -1.68", "Al -2.15 -2.16 -1.68", "Al 3.66 -2.11 -1.65", "Al -0.67 0.39 -1.80"]}, "heaped": {"shape": "three-dimensional", "raised_atoms": 1, "distances_between_neighbours_ang": [2.62, 2.62, 2.62, 2.88, 2.88, 2.88], "each_atom's_nearest_in_the_slab_ang": ["Al 2.39, Al 2.39, Al 2.43", "Al 2.39, Al 2.39, Al 2.43", "Al 2.38, Al 2.39, Al 2.43", "Al 3.80"], "heights_over_the_clean_slab's_highest_atom_but_H_ang": [1.63, 1.63, 1.63, 3.66], "largest_move_of_a_slab_atom_but_H_ang": 0.14, "atoms'_Hirshfeld_moments_muB": [0.0, 0.0, 0.0, 0.0], "moment_of_the_cell_muB": 0.0, "work_function_eV": 4.28, "binding_within_the_cluster_lifted_off_and_frozen_eV": 7.08, "binding_of_that_frozen_cluster_to_the_slab_eV": 10.23, "distance_to_its_periodic_image_ang": 8.4, "atoms_from_its_middle_ang": ["Pd 1.44 -0.83 -0.51", "Pd -1.44 -0.83 -0.51", "Pd 0.00 1.66 -0.51", "Pd 0.00 0.00 1.52"], "nearest_slab_atoms_ang": ["Al -1.51 2.53 -2.14", "Al -2.95 0.03 -2.14", "Al 1.51 2.53 -2.14", "Al 2.95 0.03 -2.14", "Al -1.44 -2.58 -2.14", "Al 1.45 -2.58 -2.13", "Al 0.00 0.00 -2.28"]}, "reacted": {"shape": "three-dimensional", "distances_between_neighbours_ang": [2.86, 3.03, 3.04, 3.24], "each_atom's_nearest_in_the_slab_ang": ["Al 2.41, Al 2.42, Al 2.43, Al 2.46", "Al 2.50, Al 2.52, Al 2.54, Al 2.54, Al 2.58, Al 2.59", "Al 2.40, Al 2.41, Al 2.45, Al 2.47, Al 2.62", "Al 2.40, Al 2.42, Al 2.48, Al 2.53"], "heights_over_the_clean_slab's_highest_atom_but_H_ang": [1.68, -0.37, 0.9, 1.51], "slab_bonds_parted": {"Al–Al": 19}, "largest_move_of_a_slab_atom_but_H_ang": 2.23, "atoms'_Hirshfeld_moments_muB": [0.0, 0.0, 0.0, 0.0], "moment_of_the_cell_muB": 0.0, "work_function_eV": 4.36, "distance_to_its_periodic_image_ang": 6.8, "atoms_from_its_middle_ang": ["Pd 0.60 1.65 0.74", "Pd -2.32 0.24 -1.30", "Pd 2.29 -0.53 -0.03", "Pd -0.56 -1.37 0.58"], "nearest_slab_atoms_ang": ["Al 0.21 0.12 -1.14", "Al 4.42 0.36 0.64", "Al 1.30 -2.67 -0.54", "Al 2.43 1.97 -0.79", "Al 0.99 4.03 0.53", "Al -0.81 -3.76 0.83", "Al -0.94 2.56 -0.90", "Al 4.09 -2.02 -0.80", "Al -2.52 -2.21 -0.67", "Al -2.14 1.67 -3.34", "Al -3.60 2.40 -1.02", "Al -3.58 -0.87 -3.26", "Al -4.77 -0.44 -0.78", "Al -0.82 -0.90 -3.31", "Al 2.14 -0.84 -2.82"]}}, "lone_adatom": {"binding_against_the_free_atom_eV": {"r²SCAN+rVV10": 4.59, "RPBE": 3.71, "PBEsol": 4.67}, "in_r²SCAN+rVV10": {"each_atom's_nearest_in_the_slab_ang": ["Al 2.39, Al 2.39, Al 2.39"], "heights_over_the_clean_slab's_highest_atom_but_H_ang": [1.67], "largest_move_of_a_slab_atom_but_H_ang": 0.11, "atoms'_Hirshfeld_moments_muB": [0.0], "moment_of_the_cell_muB": 0.0, "work_function_eV": 4.04}}, "free_atom's_unpaired_electrons": {"r²SCAN+rVV10": 0.0, "RPBE": 0.0, "PBEsol": 0.0}, "bulk_metal_cohesive_energy_eV": {"r²SCAN+rVV10": 4.44, "RPBE": 3.09, "PBEsol": 4.44}, "clean_slab_in_r²SCAN+rVV10": {"work_function_eV": 4.14}, "other_runs": "Those of the lone adatom, the clean slab and the other references are in this pair's record of two atoms, and each smaller cluster's in its own.", "notes_on_the_results": {"doubts": ["With 4 Pd a learned potential gave a lower structure that came too near its periodic image, such as an endless chain, so a larger cell may hold a lower and longer shape.", "With 4 Pd a reacted structure lies lower in r²SCAN+rVV10, so the intact ones that the energies use are only metastable."]}, "run_times": ["search for a cluster's structures on the learned potential PET-MAD-S v1.6.0 (68 atoms): 284 s on 8 vCPUs (Intel Xeon).", "search for a cluster's structures on the learned potential PET-OMat-S v1.0.0 (68 atoms): 331 s on 8 vCPUs (AMD EPYC).", "r²SCAN+rVV10 points of a first look at a cluster (first steps chosen on PET-MAD-S v1.6.0, corrected to them), in the DFT code, 10 runs (68 atoms): 16 to 31 s each on one H100.", "r²SCAN+rVV10 points of a first look at a cluster (first steps chosen on PET-OMat-S v1.0.0, corrected to them), in the DFT code, 8 runs (68 atoms): 15 to 24 s each on one H100.", "r²SCAN+rVV10 points that relax a cluster, with the search for lower states (first steps chosen on PET-OMat-S v1.0.0, corrected to them), in the DFT code, 2 runs (68 atoms): 31 to 33 s each on one H100.", "r²SCAN+rVV10 points that relax a cluster, with the search for lower states (first steps chosen on PET-MAD-S v1.6.0, corrected to them), in the DFT code, 3 runs (68 atoms): 26 to 28 s each on one H100.", "RPBE points that relax a cluster, with the search for lower states (first steps chosen on PET-OMat-S v1.0.0, corrected to them), in the DFT code (68 atoms): 23 s on one H100.", "PBEsol points that relax a cluster, with the search for lower states (first steps chosen on PET-OMat-S v1.0.0, corrected to them), in the DFT code (68 atoms): 26 s on one H100.", "r²SCAN+rVV10 single points of a cluster lifted off its slab, with the search for lower states, in the DFT code, 2 runs (4 atoms): 10 to 27 s each on one H100.", "RPBE points that relax a cluster, with the search for lower states (first steps chosen on PET-MAD-S v1.6.0, corrected to them), in the DFT code (68 atoms): 26 s on one H100.", "PBEsol points that relax a cluster, with the search for lower states (first steps chosen on PET-MAD-S v1.6.0, corrected to them), in the DFT code (68 atoms): 21 s on one H100."]}